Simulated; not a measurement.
{"formula": "Mn3Ni12In", "space_group": "P4/mmm", "property": "Bader charges", "method": {"name": "r²SCAN, with Bader's analysis of the density", "program": "our DFT code", "known_error": "In our tests on over 100 crystals, our DFT code's and VASP's mean charges of an element differed by 0.01 e in the median, and by about 0.3 e at most, in perchlorates, where our DFT code's match a calculation with all the electrons."}, "notes": ["A Bader charge is not an oxidation state: in a salt it's usually smaller, and in an alloy it also counts how the atoms share the space.", "Our own script averages the atoms' charges, and gives any maximum of the density on a bond between two like atoms of a non-metal or metalloid to those atoms.", "Electrons between the atoms, as in an electride, count as an atom's unless the density has a maximum there.", "The remaining notes are on the crystal's structure and ground state.", "r²SCAN can give a metal moments that are too large, or that the real one lacks, and can choose the wrong order."], "caution": "The crystal's structure or ground state is in some doubt; see the notes after the results.", "structure": {"cell": {"a": 3.593, "c": 14.309}, "sites": [["Mn", "1a", 0, 0, 0], ["Mn", "2g", 0, 0, 0.2443], ["Ni", "1c", 0.5, 0.5, 0], ["Ni", "1d", 0.5, 0.5, 0.5], ["Ni", "2h", 0.5, 0.5, 0.2451], ["Ni", "4i", 0, 0.5, 0.1221], ["Ni", "4i", 0, 0.5, 0.3658], ["In", "1b", 0, 0, 0.5]], "relaxed_in": "r²SCAN", "starting_structure": "a guess, made by putting other elements into a known structure and scaling its cell"}, "values": {"mean_charges_e": {"Mn": 0.68, "Ni": -0.21, "In": 0.53}, "mean_basin_volumes_Å3": {"Mn": 10.1, "Ni": 11.7, "In": 13.8}}, "ground_state": {"method": "r²SCAN", "program": "our DFT code", "energy_above_hull_meV_per_atom": 24, "magnetic_order": "ferromagnetic", "kind_of_order_is_decided_in_this_method": false}, "notes_on_the_results": {"notes": ["The remaining notes are on the crystal's structure and ground state.", "The magnetic order is undecided, since the lowest states are too close to rank with confidence."]}, "run_times": {"this_property": ["Our DFT code, r²SCAN single point with Bader charges (16 atoms, 1,352 k-points, spin-polarised): 2.2 min on 16 vCPUs (Intel Xeon)."]}}